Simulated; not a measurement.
{"property": "segregation of a dopant, solute or vacancy to a planar fault", "host": "ZnSe", "host_structure": "zinc-blende", "fault": "coherent twin boundary on (1 1 1)", "guest": "interstitial Na, at a charge of +1", "series": ["Interstitials at the coherent twin boundary on (1 1 1) in zinc-blende ZnSe"], "definition": "A segregation energy is that of the cell with the guest at a site, less that with it at the reference, 6.1 Å from the fault's middle. A negative one means that the fault binds the guest. The twin is a rotated one, which keeps the crystal's polarity. The cell has a uniform background of opposite charge, and no free carriers. The record is for this charge alone, which needn't be the stable one. The fault is polar: in r²SCAN an electron's potential energy steps by +0.006 eV across it, as the height rises towards the cation face. So a positive guest lies 0.006 eV higher anywhere below the fault, until free carriers screen the step. Its energies are shifted to count from the crystal on the other side, with the repeated cell's own field taken out. Every method takes r²SCAN's step, so they agree more than they otherwise would.", "method": "r²SCAN, with plane waves and PAW, in a fixed periodic cell of 240 sites, in which the faults lie 16 Å apart and the guest 13.9 Å from its images. The learned potential PET-MAD, which knows no charge, relaxed 29 starts, in the empty spheres and bonds near the fault and far from it. r²SCAN relaxed every atom from 20 starts, among them the potential's lowest forms, shaken and without symmetry. The plane waves faded out smoothly about a cutoff of 450 eV, with Gaussian smearing of 0.01 eV, and energies are taken to zero width. The k-mesh was 2×2×1, shifted off Γ. The DFT code's search for lower electronic states ran on each final structure, and included magnetic ones. HSE06 and PBEsol repeated the main sites as single points on r²SCAN's structures, at 300 and 300 eV. The structures were scaled by 0.994 for PBEsol, which brings the pure host to that functional's own volume. There is no spin–orbit coupling, and no vibration or temperature. Neighbours are listed out to 2.99 Å, or to 1.22 times the nearest one's distance if that is more.", "known_errors": "No segregation energy has been checked against a measurement. Wider or longer cells moved ten guests' energies by 0.003 eV (3%) on average, and at most by 0.019. A search with about three times the starts, and harder shakes, changed one of 32 cases drawn at random by over 0.01 eV: an interstitial H, by 0.08. None of those guests had a lone pair.", "segregation_energy_on_the_lowest_site_found_in_the_fault's_own_layers_eV": {"r2SCAN": -0.319, "HSE06": -0.319, "PBEsol": -0.316}, "agreement": "The methods agree on the sign. They span 0.003, or 1% of their mean size.", "sites": [{"height_ang": -0.15, "segregation_energy_eV": {"r2SCAN": -0.319, "HSE06": -0.319, "PBEsol": -0.316}, "r2SCAN": {"neighbours_ang": "3 Se at 2.746, 3 Zn at 2.761, 3 Se at 2.971, 3 Zn at 3.252", "bader_charge_e": 0.82, "gap_on_a_mesh_that_misses_the_band_edges_eV": 2.34}}, {"height_ang": 2.87, "segregation_energy_eV": {"r2SCAN": -0.009}, "r2SCAN": {"neighbours_ang": "4 Zn at 2.689, 6 Se at 2.839", "bader_charge_e": 0.81, "gap_on_a_mesh_that_misses_the_band_edges_eV": 2.33}}, {"height_ang": -2.87, "segregation_energy_eV": {"r2SCAN": 0.288}, "r2SCAN": {"neighbours_ang": "4 Se at 2.572, 3 Zn at 2.951, 3 Zn at 2.956", "bader_charge_e": 0.8, "gap_on_a_mesh_that_misses_the_band_edges_eV": 2.33}}, {"height_ang": -3.68, "segregation_energy_eV": {"r2SCAN": -0.001}, "r2SCAN": {"neighbours_ang": "4 Zn at 2.690, 3 Se at 2.836, 3 Se at 2.843", "bader_charge_e": 0.81, "gap_on_a_mesh_that_misses_the_band_edges_eV": 2.33}}, {"height_ang": 3.68, "segregation_energy_eV": {"r2SCAN": 0.288}, "r2SCAN": {"neighbours_ang": "4 Se at 2.572, 3 Zn at 2.949, 3 Zn at 2.954", "bader_charge_e": 0.8, "gap_on_a_mesh_that_misses_the_band_edges_eV": 2.33}}, {"height_ang": 6.14, "role": "the reference", "stands_at_eV": 0.0, "r2SCAN": {"neighbours_ang": "4 Zn at 2.688, 6 Se at 2.840", "bader_charge_e": 0.81, "gap_on_a_mesh_that_misses_the_band_edges_eV": 2.33}}, {"height_ang": -6.15, "segregation_energy_eV": {"r2SCAN": 0.297}, "r2SCAN": {"neighbours_ang": "4 Se at 2.572, 3 Zn at 2.949, 3 Zn at 2.954", "bader_charge_e": 0.8, "gap_on_a_mesh_that_misses_the_band_edges_eV": 2.33}}, {"height_ang": -6.96, "segregation_energy_eV": {"r2SCAN": 0.007}, "r2SCAN": {"neighbours_ang": "4 Zn at 2.688, 6 Se at 2.840", "bader_charge_e": 0.81, "gap_on_a_mesh_that_misses_the_band_edges_eV": 2.33}}], "clean_fault_r2SCAN": {"energy_mJ_per_m2": 9.2, "expansion_along_the_normal_ang": 0.012, "volume_for_each_site_ang3": 22.76}, "perfect_crystal_r2SCAN": {"space_group": "F-43m (216)", "unstrained_cell_to_which_the_indices_refer": {"a_ang": 5.667, "b_ang": 5.667, "c_ang": 5.667, "alpha": 90.0, "beta": 90.0, "gamma": 90.0}, "bulk_modulus_at_fixed_shape_and_sites_GPa": 65, "unstrained_gap_eV": 1.88}, "structures_r2SCAN": {"about": "The atoms are those nearest the guest, in Å from it, with z along the fault's normal.", "cell_ang": [[12.021, -6.94, 0.0], [0.0, 13.88, 0.0], [0.0, 0.0, 32.739]], "at_a_height_of_-0.15_ang": ["Na 0.000 0.000 0.000", "Se 2.051 1.184 1.390", "Se 0.000 -2.369 1.390", "Se -2.051 1.184 1.390", "Zn 2.176 1.256 -1.146", "Zn 0.000 -2.512 -1.146", "Zn -2.175 1.256 -1.146", "Se -1.988 -1.148 -1.886", "Se 1.988 -1.148 -1.886", "Se 0.000 2.296 -1.886", "Zn -2.040 -1.178 2.243", "Zn 2.040 -1.178 2.243", "Zn 0.000 2.355 2.243"], "at_the_reference": ["Na 0.000 0.000 0.000", "Zn -2.193 -1.266 -0.901", "Zn 0.000 2.532 -0.901", "Zn 2.193 -1.266 -0.901", "Zn 0.000 0.000 2.690", "Se -2.009 -1.160 1.635", "Se 0.000 2.320 1.635", "Se 2.009 -1.160 1.635", "Se 2.004 1.157 -1.649", "Se 0.000 -2.314 -1.649", "Se -2.004 1.157 -1.649"]}, "run_times": ["r²SCAN relaxation of the perfect crystal, in the DFT code (2 atoms): 9 s on 8 vCPUs (AMD EPYC).", "r²SCAN relaxation of a fault, with single points of it and of the perfect crystal, in the DFT code, 2 runs (20 to 44 atoms): 309 to 900 s each on 16 vCPUs (Intel Xeon).", "a search of a guest's sites and forms on the learned potential PET-MAD (240 atoms): 245 s on 16 vCPUs (AMD EPYC).", "r²SCAN runs of the wide cell without a guest, in the DFT code, 2 runs (240 atoms): 56 to 770 s each on 16 vCPUs (AMD EPYC, Intel Xeon).", "r²SCAN relaxation and single point of a guest at one site, in the DFT code, 19 runs (241 atoms): 804 to 5,215 s each on 16 vCPUs (AMD EPYC, Intel Xeon).", "r²SCAN relaxation and single point of a guest at one site, in the DFT code (241 atoms): 1,435 s on 32 vCPUs (Intel Xeon).", "HSE06 single points on r²SCAN's structures, in the DFT code (241 atoms): 72 s on one H100.", "PBEsol search for the perfect crystal's volume, in the DFT code (2 atoms): 4 s on 8 vCPUs (AMD EPYC).", "PBEsol single points on r²SCAN's structures, in the DFT code, 2 runs (241 atoms): 364 to 400 s each on 16 vCPUs (Intel Xeon)."]}